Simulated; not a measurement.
{"title": "Ordered monolayers of R–COOH (R = octadecyl) on bare Re(0001)", "method": "Plane-wave PAW DFT in VASP 6.6.1, at 0 K with no vibrations. rev-vdW-DF2 relaxed the structures, and r²SCAN+rVV10, optB88-vdW and BEEF-vdW are single points on those. The three vdW-DFs use VASP's recommended PAW datasets at 500 eV, and r²SCAN+rVV10 harder ones at 600 eV. The single points have real-space projectors, a dipole correction and on a metal a finer mesh of k-points than the relaxations. Smearing is Gaussian, of 0.15 eV on a metal and otherwise 0.03, and energies are extrapolated to none. At each density, rigid molecules with extended chains were packed from random starts, the learned potential PET-MAD-S with D3 relaxed and varied the best of those, and DFT relaxed the lowest few. The free molecule is the lowest of up to four conformers, with its chain extended. A second search on the potential began from the lowest arrangements of the heads and their protons that it had found with ethyl tails.", "known_errors": "This kind of calculation missed our marks against measured monolayers, each of which was compared at its measured density, or else at the one with the lowest energy per molecule. For 33 layers the change of work function was off by 0.5 to 0.6 eV (69 to 87%, by the functional), mostly too negative, which is about as poor as guessing one value. Only 8 of those were measured from a clean face, and there rev-vdW-DF2 was off by 0.4 eV (56%). The tilts of 22 were off by 23° (109%), mostly too large. The thicknesses of 13 were off by 18%, and the densities of 18 by 19%, both mostly too small. The energies are unchecked. A second, harder search of 55 random layers found a packing over 0.1 eV lower for 3 of them, by up to 0.3 eV (16%). It moved their changes of work function, which depend strongly on the packing, by about 0.14 eV (12%) on average, and by up to 1.6 eV. Finer k-points moved 16 layers' energies by at most 0.02 eV (0.3% on average). The layer is a perfect crystal with at most three molecules in its cell, on a flat face. So small a cell can space the heads unevenly, which overstates a layer's crowding. A real layer has disordered chains, domains and pinholes, and may rebuild the face, as thiolates do on Cu, Ag and Au by binding adatoms. The search started from the stated form of the head, with acidic protons free to move, so another form may be lower. No barrier to forming the layer, or to its falling apart, was calculated. The energies leave out the entropy that a gas loses on binding, and any solvent, so they don't by themselves say which density forms. ", "face": {"name": "bare Re(0001)", "made": "The slab was cut from the bulk crystal, with 4 atomic layers. The lowest 2 are held at the bulk's places. It keeps the lattice constants of r²SCAN+rVV10, and was relaxed again in each layer's own cell."}, "molecule": {"formula": "C₁₉H₃₈O₂", "smiles": "OC(=O)CCCCCCCCCCCCCCCCCC", "R": "octadecyl"}, "equation": "R–COOH → RCOO* + ½ H₂", "notation": "* marks what is on the face, and a negative energy is downhill from the clean face and the gas. A tilt is from the face's normal, and the thickness runs from the clean face's highest atom to each molecule's highest, both other than H, and is averaged over the cell's molecules. The change of work function is that of the vacuum level over the face, against that under the slab.", "layers": [{"molecules_per_nm²": 5.08, "area_per_molecule_Å²": 19.7, "molecules_in_the_cell": 1, "k_points": "10×10", "energy_of_the_equation_per_molecule_eV": {"rev-vdW-DF2": -2.81, "r²SCAN+rVV10": -2.99, "optB88-vdW": -3.53, "BEEF-vdW": -2.06}, "energy_per_area_in_rev-vdW-DF2_eV_per_nm²": -14.3, "change_of_work_function_eV": {"rev-vdW-DF2": -1.89, "r²SCAN+rVV10": -1.96, "optB88-vdW": -1.79, "BEEF-vdW": -1.72}, "work_function_of_the_clean_slab_eV": {"rev-vdW-DF2": 5.25, "r²SCAN+rVV10": 5.17, "optB88-vdW": 5.25, "BEEF-vdW": 5.23}, "tilt_of_each_tail_degrees": [32], "thickness_Å": 22.5, "gauche_bonds_within_the_cell's_tails": 0, "each_molecule's_bonds_to_the_face_Å": ["O–Re 2.14, O–Re 2.14"], "packings_relaxed_with_the_potential": 186, "DFT's_other_packings_above_it_eV_per_molecule": [0.02, 0.03]}, {"molecules_per_nm²": 4.36, "area_per_molecule_Å²": 22.9, "molecules_in_the_cell": 2, "k_points": "4×9", "energy_of_the_equation_per_molecule_eV": {"rev-vdW-DF2": -2.9, "r²SCAN+rVV10": -3.02, "optB88-vdW": -3.59, "BEEF-vdW": -2.34}, "energy_per_area_in_rev-vdW-DF2_eV_per_nm²": -12.6, "change_of_work_function_eV": {"rev-vdW-DF2": -1.7, "r²SCAN+rVV10": -1.79, "optB88-vdW": -1.63, "BEEF-vdW": -1.55}, "work_function_of_the_clean_slab_eV": {"rev-vdW-DF2": 5.28, "r²SCAN+rVV10": 5.17, "optB88-vdW": 5.26, "BEEF-vdW": 5.24}, "tilt_of_each_tail_degrees": [40, 40], "thickness_Å": 20.6, "gauche_bonds_within_the_cell's_tails": 0, "each_molecule's_bonds_to_the_face_Å": ["O–Re 2.12, O–Re 2.14", "O–Re 2.14, O–Re 2.15"], "packings_relaxed_with_the_potential": 236, "DFT's_other_packings_above_it_eV_per_molecule": [0.02, 0.07]}, {"molecules_per_nm²": 3.81, "area_per_molecule_Å²": 26.2, "molecules_in_the_cell": 1, "k_points": "8×9", "energy_of_the_equation_per_molecule_eV": {"rev-vdW-DF2": -2.89, "r²SCAN+rVV10": -3.03, "optB88-vdW": -3.58, "BEEF-vdW": -2.37}, "energy_per_area_in_rev-vdW-DF2_eV_per_nm²": -11.0, "change_of_work_function_eV": {"rev-vdW-DF2": -1.72, "r²SCAN+rVV10": -1.83, "optB88-vdW": -1.66, "BEEF-vdW": -1.6}, "work_function_of_the_clean_slab_eV": {"rev-vdW-DF2": 5.27, "r²SCAN+rVV10": 5.18, "optB88-vdW": 5.26, "BEEF-vdW": 5.24}, "tilt_of_each_tail_degrees": [48], "thickness_Å": 18.3, "gauche_bonds_within_the_cell's_tails": 0, "each_molecule's_bonds_to_the_face_Å": ["O–Re 2.13, O–Re 2.15"], "packings_relaxed_with_the_potential": 221, "DFT's_other_packings_above_it_eV_per_molecule": [0.01, 0.02, 0.04]}], "between_the_densities": {"molecules_per_nm²_with_the_lowest_energy_per_molecule": {"rev-vdW-DF2": 4.36, "r²SCAN+rVV10": 3.81, "optB88-vdW": 4.36, "BEEF-vdW": 3.81}, "one_density_is_within_0.05_eV_of_the_lowest_in_every_method": true, "energy_of_each_added_molecule_eV": {"from 3.81 to 4.36 per nm²": {"rev-vdW-DF2": -3.0, "r²SCAN+rVV10": -3.0, "optB88-vdW": -3.7, "BEEF-vdW": -2.1}, "from 4.36 to 5.08 per nm²": {"rev-vdW-DF2": -2.3, "r²SCAN+rVV10": -2.8, "optB88-vdW": -3.1, "BEEF-vdW": -0.4}}, "note": "An added molecule's energy is a small difference between two layers, which magnifies their errors several times."}, "structure_of_one_layer": {"molecules_per_nm²": 5.08, "cell_Å": [[-0.0, 4.766, 0.0], [-4.127, -2.383, 0.0], [0.0, 0.0, 54.0]], "atoms_Å": ["Re 0.00 1.59 1.00 held", "Re -2.75 -1.59 3.23 held", "Re -0.01 1.58 5.52", "Re -2.75 3.18 7.70", "Re -2.75 1.59 1.00 held", "Re -1.38 0.79 3.23 held", "Re -2.75 1.60 5.52", "Re -1.38 0.79 7.71", "Re -1.38 -0.79 1.00 held", "Re 0.00 3.18 3.23 held", "Re -1.40 3.99 5.56", "Re -4.12 0.79 7.57", "O -2.55 3.34 9.82", "C -1.95 4.29 10.42", "O -1.44 5.31 9.83", "C -1.73 4.18 11.91", "C -2.74 3.31 12.65", "C -2.32 3.02 14.09", "C -3.30 2.13 14.85", "C -2.83 1.78 16.26", "C -3.80 0.87 17.01", "C -3.31 0.50 18.41", "C -4.26 -0.40 19.18", "C -3.76 -0.77 20.57", "C -4.71 -1.67 21.35", "C -4.19 -2.03 22.74", "C -5.14 -2.93 23.53", "C -4.62 -3.28 24.92", "C -5.56 -4.18 25.73", "C -5.02 -4.51 27.12", "C -5.95 -5.39 27.95", "C -5.39 -5.71 29.33", "C -6.33 -6.56 30.19", "H -1.66 5.19 12.34", "H -0.72 3.73 12.02", "H -2.87 2.37 12.09", "H -3.73 3.81 12.64", "H -2.17 3.96 14.64", "H -1.32 2.52 14.07", "H -4.28 2.63 14.90", "H -3.46 1.20 14.27", "H -2.66 2.70 16.84", "H -1.84 1.28 16.20", "H -3.97 -0.05 16.43", "H -4.78 1.37 17.09", "H -2.32 0.01 18.33", "H -3.13 1.43 19.00", "H -5.25 0.09 19.26", "H -4.44 -1.33 18.60", "H -2.77 -1.26 20.49", "H -3.58 0.16 21.15", "H -4.89 -2.60 20.77", "H -5.70 -1.17 21.44", "H -3.21 -2.53 22.65", "H -4.01 -1.11 23.32", "H -5.32 -3.86 22.96", "H -6.12 -2.44 23.62", "H -3.63 -3.78 24.83", "H -4.43 -2.35 25.49", "H -5.75 -5.11 25.16", "H -6.54 -3.68 25.82", "H -4.04 -5.02 27.02", "H -4.82 -3.57 27.67", "H -6.93 -4.89 28.05", "H -6.16 -6.33 27.40", "H -4.43 -6.24 29.22", "H -5.16 -4.77 29.86", "H -5.89 -6.79 31.17", "H -6.57 -7.51 29.69", "H -7.28 -6.03 30.37"]}, "run_times": ["rev-vdW-DF2 relaxation of a molecule in VASP, with the learned potential PET-MAD-S choosing the steps, 2 runs (59 atoms): 527 to 528 s each on 32 vCPUs (AMD EPYC).", "single points of a molecule in VASP, in rev-vdW-DF2, optB88-vdW, BEEF-vdW (59 atoms): 360 s on 32 vCPUs (Intel Xeon).", "single points of a molecule in VASP, in r²SCAN+rVV10 (59 atoms): 431 s on 32 vCPUs (AMD EPYC).", "rev-vdW-DF2 relaxation of a molecule in VASP, with the learned potential PET-MAD-S choosing the steps (2 atoms): 160 s on 8 vCPUs (AMD EPYC).", "single points of a molecule in VASP, in rev-vdW-DF2, optB88-vdW, BEEF-vdW (2 atoms): 206 s on 8 vCPUs (AMD EPYC).", "single points of a molecule in VASP, in r²SCAN+rVV10 (2 atoms): 183 s on 8 vCPUs (AMD EPYC).", "search over packings with the learned potential PET-MAD-S and D3, 12 runs (22 to 74 atoms): 79 to 613 s each on 16 vCPUs (AMD EPYC, Intel Xeon).", "rev-vdW-DF2 relaxation in VASP, with the learned potential PET-MAD-S choosing the steps, 10 runs (70 to 144 atoms): 1,374 to 10,118 s each on 32 vCPUs (AMD EPYC, Intel Xeon).", "rev-vdW-DF2 relaxation in VASP, with the learned potential PET-MAD-S choosing the steps, 8 runs (12 to 28 atoms): 756 to 2,872 s each on 16 vCPUs (AMD EPYC, Intel Xeon).", "single points in VASP, in rev-vdW-DF2, optB88-vdW, BEEF-vdW, 5 runs (70 to 144 atoms): 2,766 to 7,094 s each on 32 vCPUs (AMD EPYC, Intel Xeon).", "single points in VASP, in r²SCAN+rVV10, 6 runs (12 to 144 atoms): 2,012 to 6,176 s each on 32 vCPUs (AMD EPYC, Intel Xeon).", "single points in VASP, in rev-vdW-DF2, with spin, 3 runs (70 to 144 atoms): 859 to 3,520 s each on 32 vCPUs (AMD EPYC).", "single points in VASP, in rev-vdW-DF2, optB88-vdW, BEEF-vdW, 5 runs (12 to 28 atoms): 2,371 to 6,390 s each on 16 vCPUs (AMD EPYC, Intel Xeon).", "search over packings with the learned potential PET-MAD-S and D3, 6 runs (48 to 144 atoms): 260 to 1,094 s each on 32 vCPUs (AMD EPYC, Intel Xeon)."]}